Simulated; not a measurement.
{"series": "Adsorption of N on H-ended Si", "what_changes": "the face", "about": "These values are gathered from the members' own records, and the series may have further members that aren't given here. A pair of members is compared in the methods that have both. The methods disagree on it if two put it in opposite orders, each by more than any stated margin, and it's otherwise too close to tell if one is within that margin. Signs are counted likewise. A percentage is null where the mean size is within the margin. Agreement between methods doesn't show that they're right.", "quantities": [{"quantity": "adsorption energy, in eV", "methods_and_checks": ["Plane-wave PAW DFT, with one adsorbate in a periodic slab's cell. A learned potential proposed the poses, r²SCAN+rVV10 relaxed the best, and the other functionals took its lowest structure, which they relaxed again on metals and left as it was elsewhere, so another form may be lower in them. Each value is for the lowest structure found in which the adsorbate stays whole, counted from the clean slab and the free adsorbate, and is negative for binding. A member that reacted in every start, or in effect in its lowest structure, is missing. Reactions weren't searched for and no barrier was calculated, so a member with no remark on a lower product may be only metastable too. Members can also differ in their cell, as each one's coverage shows, and unlike surfaces in their slab's thickness and in how fully they're ended."], "members": [{"member": "Si(100)-(2×1), with one H on each dimer atom", "note": "0.8 per nm²; N bonded to the surface's Si at 1.68 Å, with 1 Si–Si bond of the slab opened; its class is unchecked against measurements; its own record has a doubt", "r²SCAN+rVV10": -4.56, "rev-vdW-DF2": -4.87, "RPBE-D3": -4.6, "HSE06-D3": -4.42}, {"member": "Si(110), with one H on each top Si atom", "note": "0.8 per nm²; N bonded to the surface's Si at 1.67 Å, with 1 Si–Si bond of the slab opened; the search also met a lower product of a reaction, at -4.41 eV in r²SCAN+rVV10; its class is unchecked against measurements", "r²SCAN+rVV10": -4.01, "rev-vdW-DF2": -4.3, "RPBE-D3": -3.99, "HSE06-D3": -3.9, "ωB97M-V": -3.82}, {"member": "Si(111), with one H on each top Si atom", "note": "0.9 per nm²; N bonded to the surface's Si at 1.73 Å, reaching below the outermost atoms; the search also met a lower product of a reaction, at -4.08 eV in r²SCAN+rVV10; its class is unchecked against measurements", "r²SCAN+rVV10": -4.05, "rev-vdW-DF2": -4.31, "RPBE-D3": -3.85, "HSE06-D3": -4.03, "ωB97M-V": -4.07}], "agreement": {"margin": 0.05, "all methods": {"on_each_member's_sign": {"agree": 3, "disagree": 0}, "on_each_pair's_order": {"agree": 2, "disagree": 1}}, "rev-vdW-DF2 against r²SCAN+rVV10": {"on_each_member's_sign": {"agree": 3, "disagree": 0}, "on_each_pair's_order": {"agree": 2, "disagree": 0, "too_close_to_tell": 1}, "mean_difference": -0.287, "mean_absolute_difference_as_percent_of_the_mean_size": 6.8, "mean_absolute_difference_in_changes_between_members_as_percent_of_their_mean_size": 9.1}, "RPBE-D3 against r²SCAN+rVV10": {"on_each_member's_sign": {"agree": 3, "disagree": 0}, "on_each_pair's_order": {"agree": 2, "disagree": 0, "too_close_to_tell": 1}, "mean_difference": 0.06, "mean_absolute_difference_as_percent_of_the_mean_size": 2.1, "mean_absolute_difference_in_changes_between_members_as_percent_of_their_mean_size": 43.6}, "HSE06-D3 against r²SCAN+rVV10": {"on_each_member's_sign": {"agree": 3, "disagree": 0}, "on_each_pair's_order": {"agree": 2, "disagree": 0, "too_close_to_tell": 1}, "mean_difference": 0.09, "mean_absolute_difference_as_percent_of_the_mean_size": 2.1, "mean_absolute_difference_in_changes_between_members_as_percent_of_their_mean_size": 21.8}, "ωB97M-V against r²SCAN+rVV10": {"on_each_member's_sign": {"agree": 2, "disagree": 0}, "on_each_pair's_order": {"agree": 0, "disagree": 0, "too_close_to_tell": 1}, "mean_difference": 0.085, "mean_absolute_difference_as_percent_of_the_mean_size": 2.6, "mean_absolute_difference_in_changes_between_members_as_percent_of_their_mean_size": null}}}]}